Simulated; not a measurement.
{"series": "Adsorption of H2S and the thiols, RSH, on TiN(111), with a full layer of O in the places of the next N, and H on one O in three", "what_changes": "the group R", "about": "These values are gathered from the members' own records, and the series may have further members that aren't given here. A pair of members is compared in the methods that have both. The methods disagree on it if two put it in opposite orders, each by more than any stated margin, and it's otherwise too close to tell if one is within that margin. Signs are counted likewise. A percentage is null where the mean size is within the margin. Agreement between methods doesn't show that they're right.", "quantities": [{"quantity": "adsorption energy, in eV", "methods_and_checks": ["Plane-wave PAW DFT, with one adsorbate in a periodic slab's cell. A learned potential proposed the poses, r²SCAN+rVV10 relaxed the best, and the other functionals took its lowest structure, which they relaxed again on metals and left as it was elsewhere, so another form may be lower in them. Each value is for the lowest structure found in which the adsorbate stays whole, counted from the clean slab and the free adsorbate, and is negative for binding. A member that reacted in every start, or in effect in its lowest structure, is missing. Reactions weren't searched for and no barrier was calculated, so a member with no remark on a lower product may be only metastable too. Members can also differ in their cell, as each one's coverage shows, and unlike surfaces in their slab's thickness and in how fully they're ended."], "members": [{"member": "H2S", "note": "1.1 per nm²; hydrogen-bonded; its class is unchecked against measurements", "r²SCAN+rVV10": -0.5, "rev-vdW-DF2": -0.47, "vdW-DF2": -0.42}, {"member": "MeSH", "note": "1.1 per nm²; hydrogen-bonded; its class is unchecked against measurements", "r²SCAN+rVV10": -0.58, "rev-vdW-DF2": -0.56, "vdW-DF2": -0.51}, {"member": "EtSH", "note": "1.1 per nm²; hydrogen-bonded; its class is unchecked against measurements", "r²SCAN+rVV10": -0.69, "rev-vdW-DF2": -0.64, "vdW-DF2": -0.59}, {"member": "BuSH", "note": "1.1 per nm²; hydrogen-bonded; its class is unchecked against measurements", "r²SCAN+rVV10": -0.87, "rev-vdW-DF2": -0.79, "vdW-DF2": -0.74}, {"member": "HexSH", "note": "0.6 per nm²; hydrogen-bonded; its class is unchecked against measurements", "r²SCAN+rVV10": -1.0, "rev-vdW-DF2": -0.91, "vdW-DF2": -0.89}, {"member": "PhSH", "note": "1.1 per nm²; hydrogen-bonded; its class is unchecked against measurements", "r²SCAN+rVV10": -0.87, "rev-vdW-DF2": -0.8, "vdW-DF2": -0.75}], "agreement": {"margin": 0.05, "all methods": {"on_each_member's_sign": {"agree": 6, "disagree": 0}, "on_each_pair's_order": {"agree": 14, "disagree": 0, "too_close_to_tell": 1}}, "rev-vdW-DF2 against r²SCAN+rVV10": {"on_each_member's_sign": {"agree": 6, "disagree": 0}, "on_each_pair's_order": {"agree": 14, "disagree": 0, "too_close_to_tell": 1}, "mean_difference": 0.0567, "mean_absolute_difference_as_percent_of_the_mean_size": 7.5, "mean_absolute_difference_in_changes_between_members_as_percent_of_their_mean_size": 14.6}, "vdW-DF2 against r²SCAN+rVV10": {"on_each_member's_sign": {"agree": 6, "disagree": 0}, "on_each_pair's_order": {"agree": 14, "disagree": 0, "too_close_to_tell": 1}, "mean_difference": 0.102, "mean_absolute_difference_as_percent_of_the_mean_size": 13.5, "mean_absolute_difference_in_changes_between_members_as_percent_of_their_mean_size": 12.1}}}]}